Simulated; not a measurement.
{"material": "P4₂/mnm ZnF₂(100) on Ia-3 Pr₂O₃(110)", "family": "junctions of semiconductors and insulators", "design": {"substrate": "Pr2O3 Ia-3", "film": "ZnF2", "fit": 1}, "method": "One abrupt interface between two stoichiometric slabs in vacuum, at 0 K, with the film strained to the substrate. Indices are on the axes of each space group's standard setting. Each crystal was relaxed beforehand in r²SCAN+rVV10 in VASP. The learned potential PET-MAD ranked its faces and endings, and with D3 chose the arrangement, and but for magnetic metals and some other magnets set the film's thinning and inner displacements and each slab's far face, which DFT holds as they are. r²SCAN+rVV10 in our DFT code (PAW, 480 eV, dipole correction) relaxed up to 6 Å on each side of the interface, and the same atoms of each slab alone, for up to three pairs of endings. The values are those of the pair with the highest work of separation less the cost of its two cuts, which is the potential's less what the bare slabs gain in DFT. Band edges are those of the unstrained bulk crystals in HSE06, plus any spin–orbit shift from r²SCAN in VASP, lined up by the atoms' potentials in each slab's middle, and followed to the interface along any field there.", "check_against_measurements": {"summary": "The valence offsets were compared with published measurements on 103 pairs, whatever face was measured, and the conduction offsets on 40, many of them derived from measured gaps. They were 0.91 and 0.93 eV off (root mean square). Half of the valence offsets were within 0.38 eV, but 19 missed by over 1 eV, and the worst by 3.9 eV. Sorted afterwards, those with a face that is said to be made neutral by a partly filled plane, or with a warning of a field, did no better than predicting no change, and those with a gap of over 6 eV were about 1.2 eV off. The work and the dipole are unchecked. About a fifth of the library was added after this comparison: most of its magnets, ordered alloys and semimetals, every crystal of over 24 atoms, and those with Pr, Nd or a noble gas.", "properties": {"valence offset": {"bar": "missed, with a mean error in a change of 0.92 eV, against a bar of 0.35 and 1.76 for predicting no change", "least_change_taken_as_resolved": "0.95 eV"}, "conduction offset": {"bar": "missed, with a mean error in a change of 0.70 eV, against a bar of 0.35 and 1.42 for predicting no change", "least_change_taken_as_resolved": "0.95 eV"}}}, "warnings": ["The 4f electrons of Pr are held in the core, as for a trivalent atom, by pslibrary's PAW files with an added f projector that was set by agreement with VASP.", "Only those faces of Pr₂O₃ that have small cells were tried, so it may have one of lower energy.", "In real Pr₂O₃, 4f levels can lie inside this gap, which may then be narrower by over 1 eV, with a higher valence edge, and neither code has them.", "Nothing tests how far the two crystals would react in time, or whether this interface could be grown. Other faces, endings or oxygen contents can give very different values."], "caution": "Some of these results are doubtful; see the notes after them.", "substrate": {"formula": "Pr2O3", "space_group": "Ia-3", "lattice_lengths_A": [11.216, 11.216, 11.216], "face": "(110)", "cells_in_the_ending": 1, "outer_planes_before_relaxing": "Pr₃O₃, PrO₃ at 0.4 Å, PrO₃ at 2.0 Å, Pr₃O₂ at 2.3 Å", "on_the_relaxed_bare_face": "each element's outermost atom lies at a depth of 0.0 Å for Pr and 0.0 Å for O", "hse06_gap_eV": 5.04, "r2scan_rvv10_gap_without_spin_orbit_coupling_eV": 4.01, "spin_orbit_coupling_included": true, "bare_ionisation_energy_eV": 5.37, "bare_electron_affinity_eV": 0.33}, "film": {"formula": "ZnF2", "space_group": "P4_2/mnm", "lattice_lengths_A": [4.683, 4.683, 3.132], "face": "(100)", "cells_in_the_ending": 1, "outer_planes_before_relaxing": "F, Zn at 0.9 Å, F at 1.8 Å, F at 2.3 Å", "on_the_relaxed_bare_face": "each element's outermost atom lies at a depth of 0.0 Å for F and 0.9 Å for Zn", "note": "The lattice lengths are the unstrained crystal's, and the bare levels the strained film's.", "hse06_gap_eV": 6.15, "r2scan_rvv10_gap_without_spin_orbit_coupling_eV": 4.2, "spin_orbit_coupling_included": true, "bare_ionisation_energy_eV": 10.21, "bare_electron_affinity_eV": 4.06}, "fit": "6 cells of ZnF₂(100) on 1 of Pr₂O₃(110), with [001] along [1-1-1], in 89.0 Å² and 244 atoms; the film is strained by +3.4% and −2.2% in the plane and −0.7% along its normal", "values": {"valence_offset_eV": -1.99, "conduction_offset_eV": -0.88, "work_of_separation_J_per_m2": 1.42, "shortest_distance_across_A": 1.89, "interface_dipole_eV": 2.85, "alignment": "staggered (type II), with the lower conduction edge in ZnF₂ and the higher valence edge in Pr₂O₃"}, "standard_errors": {}, "definitions": {"valence_offset_eV": "The film's valence edge less the substrate's.", "conduction_offset_eV": "The film's conduction edge less the substrate's.", "work_of_separation_J_per_m2": "The energy to part the interface into two relaxed slabs, with the film still strained.", "shortest_distance_across_A": "The shortest distance between an atom of the substrate and one of the film.", "interface_dipole_eV": "How far joining raises the film's levels against the substrate's, from where a common vacuum level puts them."}, "search": ["the learned potential PET-MAD, with D3's dispersion, relaxed 64 placings of 2 pairs of endings, and has a work of separation of 1.23 J/m² for this one", "Pr₂O₃ ends, before relaxing and in one cell of its face, in Pr₃O₃, PrO₃ at 0.4 Å, PrO₃ at 2.0 Å, Pr₃O₂ at 2.3 Å", "ZnF₂ ends, before relaxing and in one cell of its face, in F, Zn at 0.9 Å, F at 1.8 Å, F at 2.3 Å", "the potential has no spin, and was given La in place of Pr"], "other_endings": ["in the same DFT with Pr₂O₃ ending in PrO₃, Pr₃O₂ at 0.4 Å, O at 0.6 Å, Pr₃O₃ at 2.2 Å, which ranks 0.07 J/m² behind: valence offset −2.42 eV, conduction offset −1.31 eV, dipole +2.22 eV and work of separation 1.34 J/m², with a bare ionisation energy of 5.56 eV for Pr₂O₃ and Zn–O nearest across (its joined cell's furthest atom, of Zn, moved 2.78 Å; less sure, for a rearranged joined cell and the start of a reaction or of mixing)"], "bonding": "shortest distance across 1.89 Å (Zn–O, the film's atom first); contacts within 1.17 times their covalent radii and 0.7 Å of both atoms' shortest: Zn–O 5.6 per nm² at 1.89–1.97 Å, F–Pr 9.0 per nm² at 2.33–2.70 Å", "structure": {"cell_A": [[9.713, 0.0, 0.0], [-3.238, 9.158, 0.0], [0.0, 0.0, 51.2]], "symbols": "O Pr O O Pr Pr O O Pr O Pr O O O Pr Pr O O O Pr O Pr O O Pr Pr O O Pr O Pr O O O Pr Pr O O O Pr O Pr O O Pr Pr O O Pr O Pr O O O Pr Pr O O O Pr O Pr O O Pr Pr O O Pr O Pr O O O Pr Pr O O O Pr O Pr O O Pr Pr O O Pr O Pr O O O Pr Pr O O O Pr F Zn F F Zn F F Zn F F Zn F F Zn F F Zn F F Zn F F Zn F F Zn F F Zn F F Zn F F Zn F F Zn F F Zn F F Zn F F Zn F F Zn F F Zn F F Zn F F Zn F F Zn F F Zn F F Zn F F Zn F F Zn F F Zn F F Zn F F Zn F F Zn F F Zn F F Zn F F Zn F F Zn F F Zn F F Zn F F Zn F F Zn F F Zn F F Zn F F Zn F F Zn F F Zn F F Zn F F Zn F F Zn F F Zn F F Zn F F Zn F", "substrate_atoms": 100, "positions_from_the_learned_potential_A": [[0.87, 4.52, 6.61], [4.69, 0.28, 6.65], [4.08, 2.52, 6.67], [7.06, 6.36, 6.8], [1.65, 2.37, 6.88], [4.91, 6.93, 6.87], [2.63, 7.42, 6.87], [-0.67, 2.06, 7.13], [-1.38, 4.42, 7.05], [2.56, 0.04, 7.21], [1.79, 5.71, 8.4], [5.58, 8.24, 8.58], [5.57, 0.91, 8.66], [4.28, 5.61, 8.6], [4.7, 3.24, 8.8], [-1.76, 7.76, 8.7], [7.06, 3.58, 8.9], [2.22, 3.32, 8.92], [-0.55, 5.71, 8.89], [7.96, 1.3, 9.02], [-0.78, 9.09, 10.5], [4.68, 6.99, 10.59], [2.2, 6.82, 10.56], [-0.52, 2.43, 10.73], [-1.59, 4.59, 10.8], [4.86, 0.02, 10.81], [7.03, 6.74, 10.85], [4.28, 2.36, 11.02], [1.81, 2.18, 11.02], [7.28, 0.05, 11.1], [-1.42, 7.88, 12.58], [7.01, 3.42, 12.65], [4.28, 5.89, 12.67], [-0.53, 5.57, 12.75], [1.81, 6.0, 12.82], [8.29, 1.42, 12.82], [2.19, 3.65, 12.88], [0.89, 8.29, 12.97], [0.89, 0.88, 12.98], [4.66, 3.57, 13.05], [4.12, 9.15, 14.48], [7.9, 4.72, 14.56], [-2.46, 7.11, 14.58], [4.01, 1.98, 14.7], [4.86, 6.87, 14.8], [1.62, 2.29, 14.8], [-0.78, 2.6, 14.9], [2.46, 6.63, 15.02], [1.81, 9.02, 15.04], [5.59, 4.59, 15.11], [8.29, 1.01, 16.54], [2.35, 3.7, 16.62], [-0.89, 5.45, 16.63], [1.05, 0.93, 16.71], [-1.81, 7.74, 16.78], [4.66, 3.16, 16.78], [0.53, 8.17, 16.85], [5.43, 7.85, 16.93], [5.94, 1.16, 16.95], [1.42, 5.86, 17.02], [5.7, 4.51, 18.45], [1.42, 2.43, 18.53], [8.67, 2.24, 18.55], [2.71, 7.0, 18.67], [4.86, 0.0, 18.76], [-1.62, 4.58, 18.76], [3.77, 2.15, 18.86], [-2.19, 6.92, 18.98], [5.05, 6.73, 19.0], [0.78, 4.65, 19.08], [5.04, 3.3, 20.59], [0.53, 7.97, 20.58], [1.03, 1.38, 20.64], [5.91, 1.01, 20.7], [8.27, 1.41, 20.82], [1.81, 5.96, 20.82], [5.42, 8.23, 20.82], [7.39, 3.72, 20.84], [4.15, 5.49, 20.95], [-1.81, 8.21, 20.96], [1.03, 4.56, 22.52], [4.68, 0.13, 22.61], [3.92, 2.53, 22.52], [7.19, 6.66, 22.63], [1.56, 2.31, 22.9], [4.81, 6.89, 22.85], [2.44, 7.13, 22.88], [8.94, 1.92, 23.04], [-1.4, 4.52, 22.93], [2.34, 0.02, 23.06], [1.72, 5.74, 24.71], [5.43, 8.31, 24.75], [5.6, 0.95, 24.52], [4.36, 5.59, 24.86], [4.7, 3.21, 24.67], [-1.83, 7.74, 24.62], [6.83, 3.45, 24.08], [2.11, 3.43, 25.06], [-0.52, 5.92, 24.64], [7.74, 1.37, 25.05], [5.05, 0.91, 44.59], [3.43, 1.47, 43.65], [5.04, 2.52, 42.77], [3.43, 0.18, 42.16], [1.81, 8.39, 41.28], [3.43, 2.9, 40.37], [5.05, 0.61, 39.85], [3.43, 1.52, 38.95], [5.04, 2.4, 38.02], [3.42, 0.11, 37.55], [1.81, 8.39, 36.62], [3.43, 2.92, 35.7], [5.05, 0.63, 35.22], [3.43, 1.52, 34.3], [5.04, 2.4, 33.37], [3.42, 0.11, 32.9], [1.81, 8.39, 31.97], [3.4, 2.9, 31.15], [5.08, 0.53, 30.52], [3.41, 1.54, 29.82], [5.06, 2.57, 29.18], [3.41, 0.23, 28.41], [1.71, 8.66, 27.33], [3.92, 2.43, 26.85], [5.05, 5.49, 44.59], [3.43, 6.05, 43.65], [5.04, 7.1, 42.77], [3.43, 4.76, 42.16], [5.05, 3.81, 41.28], [3.43, 7.48, 40.37], [5.05, 5.19, 39.85], [3.43, 6.1, 38.95], [5.04, 6.98, 38.02], [3.42, 4.69, 37.55], [5.05, 3.81, 36.62], [3.43, 7.5, 35.7], [5.05, 5.21, 35.22], [3.43, 6.1, 34.3], [5.04, 6.98, 33.37], [3.42, 4.69, 32.9], [5.05, 3.81, 31.97], [3.47, 7.5, 30.93], [4.99, 5.17, 30.34], [3.37, 6.2, 29.41], [4.76, 6.92, 28.14], [3.3, 4.78, 27.85], [5.01, 3.87, 27.81], [2.74, 7.55, 26.11], [1.82, 0.91, 44.59], [0.2, 1.47, 43.65], [1.81, 2.52, 42.77], [0.19, 0.18, 42.16], [-1.43, 8.39, 41.28], [0.19, 2.9, 40.37], [1.81, 0.61, 39.85], [0.19, 1.52, 38.95], [1.8, 2.4, 38.02], [0.19, 0.11, 37.55], [-1.43, 8.39, 36.62], [0.19, 2.92, 35.7], [1.81, 0.63, 35.22], [0.19, 1.52, 34.3], [1.8, 2.4, 33.37], [0.19, 0.11, 32.9], [-1.43, 8.39, 31.97], [0.22, 2.92, 31.01], [1.73, 0.57, 30.45], [0.16, 1.58, 29.56], [1.82, 2.57, 28.69], [0.38, 0.6, 27.82], [-1.48, 8.46, 27.76], [-0.38, 2.89, 26.24], [1.82, 5.49, 44.59], [0.2, 6.05, 43.65], [1.81, 7.1, 42.77], [0.19, 4.76, 42.16], [1.81, 3.81, 41.28], [0.19, 7.48, 40.37], [1.81, 5.19, 39.85], [0.19, 6.1, 38.95], [1.8, 6.98, 38.02], [0.19, 4.69, 37.55], [1.81, 3.81, 36.62], [0.19, 7.5, 35.7], [1.81, 5.21, 35.22], [0.19, 6.1, 34.3], [1.8, 6.98, 33.37], [0.19, 4.69, 32.9], [1.81, 3.81, 31.97], [0.2, 7.45, 31.07], [1.88, 5.16, 30.42], [0.26, 6.03, 29.64], [1.72, 7.12, 28.64], [0.12, 4.95, 27.93], [1.91, 3.12, 26.88], [-0.03, 8.3, 26.28], [8.29, 0.91, 44.59], [6.67, 1.47, 43.65], [8.28, 2.52, 42.77], [6.67, 0.18, 42.16], [5.05, 8.39, 41.28], [6.66, 2.9, 40.37], [8.28, 0.61, 39.85], [6.67, 1.52, 38.95], [8.28, 2.4, 38.02], [6.66, 0.11, 37.55], [5.05, 8.39, 36.62], [6.67, 2.92, 35.7], [8.29, 0.63, 35.22], [6.67, 1.52, 34.3], [8.28, 2.4, 33.37], [6.66, 0.11, 32.9], [5.05, 8.39, 31.97], [6.68, 2.88, 31.1], [8.33, 0.54, 30.42], [6.7, 1.44, 29.67], [8.24, 2.53, 28.81], [6.47, 0.54, 27.88], [4.82, 7.03, 26.14], [6.51, 3.1, 26.67], [-1.42, 5.49, 44.59], [6.67, 6.05, 43.65], [-1.43, 7.1, 42.77], [6.67, 4.76, 42.16], [8.28, 3.81, 41.28], [6.66, 7.48, 40.37], [-1.43, 5.19, 39.85], [6.67, 6.1, 38.95], [-1.43, 6.98, 38.02], [6.66, 4.69, 37.55], [8.28, 3.81, 36.62], [6.67, 7.5, 35.7], [-1.42, 5.21, 35.22], [6.67, 6.1, 34.3], [-1.43, 6.98, 33.37], [6.66, 4.69, 32.9], [8.28, 3.81, 31.97], [6.63, 7.48, 31.05], [-1.39, 5.08, 30.47], [6.68, 6.07, 29.78], [-1.4, 7.05, 29.02], [6.66, 4.94, 28.2], [8.24, 3.96, 27.45], [7.03, 7.2, 26.76]], "relaxed_positions_A": [[0.87, 4.52, 6.61], [4.69, 0.28, 6.65], [4.08, 2.52, 6.67], [7.06, 6.36, 6.8], [1.65, 2.37, 6.88], [4.91, 6.93, 6.87], [2.63, 7.42, 6.87], [-0.67, 2.06, 7.13], [-1.38, 4.42, 7.05], [2.56, 0.04, 7.21], [1.79, 5.71, 8.4], [5.58, 8.24, 8.58], [5.57, 0.91, 8.66], [4.28, 5.61, 8.6], [4.7, 3.24, 8.8], [-1.76, 7.76, 8.7], [7.06, 3.58, 8.9], [2.22, 3.32, 8.92], [-0.55, 5.71, 8.89], [7.96, 1.3, 9.02], [-0.78, 9.09, 10.5], [4.68, 6.99, 10.59], [2.2, 6.82, 10.56], [-0.52, 2.43, 10.73], [-1.59, 4.59, 10.8], [4.86, 0.02, 10.81], [7.03, 6.74, 10.85], [4.28, 2.36, 11.02], [1.81, 2.18, 11.02], [7.28, 0.05, 11.1], [-1.42, 7.88, 12.58], [7.01, 3.42, 12.65], [4.28, 5.89, 12.67], [-0.53, 5.57, 12.75], [1.81, 6.0, 12.82], [8.29, 1.42, 12.82], [2.19, 3.65, 12.88], [0.89, 8.29, 12.97], [0.89, 0.88, 12.98], [4.66, 3.57, 13.05], [4.12, 9.15, 14.48], [7.9, 4.72, 14.56], [-2.46, 7.11, 14.58], [4.01, 1.98, 14.7], [4.86, 6.87, 14.8], [1.62, 2.29, 14.8], [-0.78, 2.6, 14.9], [2.46, 6.63, 15.02], [1.81, 9.02, 15.04], [5.59, 4.59, 15.11], [8.29, 1.01, 16.54], [2.35, 3.7, 16.62], [-0.89, 5.45, 16.63], [1.05, 0.93, 16.71], [-1.81, 7.74, 16.78], [4.66, 3.16, 16.78], [0.53, 8.17, 16.85], [5.43, 7.85, 16.93], [5.94, 1.16, 16.95], [1.42, 5.86, 17.02], [5.7, 4.51, 18.45], [1.42, 2.43, 18.53], [8.67, 2.24, 18.55], [2.71, 7.0, 18.67], [4.86, 0.0, 18.76], [-1.62, 4.58, 18.76], [3.77, 2.15, 18.86], [-2.19, 6.92, 18.98], [5.05, 6.73, 19.0], [0.78, 4.65, 19.08], [5.07, 3.29, 20.58], [0.48, 7.99, 20.6], [1.01, 1.33, 20.63], [5.9, 0.98, 20.73], [8.24, 1.42, 20.74], [1.76, 5.98, 20.76], [5.38, 8.22, 20.82], [7.42, 3.74, 20.82], [4.08, 5.45, 20.95], [-1.87, 8.18, 20.96], [0.85, 4.63, 22.54], [4.55, 0.15, 22.52], [3.79, 2.48, 22.43], [7.13, 6.6, 22.66], [1.46, 2.31, 22.81], [4.71, 6.9, 22.71], [2.35, 7.17, 22.86], [8.9, 1.89, 22.96], [-1.54, 4.45, 22.91], [2.21, -0.0, 23.08], [1.64, 5.7, 24.58], [5.32, 8.33, 24.66], [5.34, 0.84, 24.67], [4.22, 5.56, 24.71], [4.52, 3.2, 24.54], [-2.02, 7.77, 24.61], [6.52, 3.11, 23.51], [2.07, 3.42, 24.96], [-0.81, 5.75, 24.97], [7.62, 1.4, 24.87], [5.42, 0.89, 44.2], [3.8, 1.45, 43.26], [5.41, 2.5, 42.38], [3.79, 0.16, 41.77], [2.17, 8.37, 40.89], [3.79, 2.88, 39.99], [5.41, 0.59, 39.46], [3.79, 1.5, 38.56], [5.41, 2.38, 37.63], [3.79, 0.09, 37.16], [2.17, 8.37, 36.23], [3.8, 2.9, 35.31], [5.42, 0.61, 34.83], [3.79, 1.5, 33.91], [5.41, 2.38, 32.98], [3.79, 0.09, 32.51], [2.17, 8.37, 31.58], [3.79, 2.77, 30.89], [5.51, 0.57, 30.18], [3.81, 1.56, 29.39], [5.43, 2.62, 28.83], [3.92, 0.13, 28.11], [1.75, 9.26, 26.39], [3.95, 2.31, 26.72], [5.42, 5.47, 44.2], [3.8, 6.03, 43.26], [5.41, 7.08, 42.38], [3.79, 4.74, 41.77], [5.41, 3.79, 40.89], [3.79, 7.46, 39.99], [5.41, 5.17, 39.46], [3.79, 6.08, 38.56], [5.41, 6.96, 37.63], [3.79, 4.67, 37.16], [5.41, 3.79, 36.23], [3.8, 7.48, 35.31], [5.42, 5.19, 34.83], [3.79, 6.08, 33.91], [5.41, 6.96, 32.98], [3.79, 4.67, 32.51], [5.41, 3.79, 31.58], [3.84, 7.42, 30.69], [5.39, 5.14, 29.97], [3.64, 6.2, 29.12], [4.97, 6.85, 27.84], [3.56, 4.74, 27.63], [5.3, 4.01, 27.55], [2.56, 7.45, 25.99], [2.18, 0.89, 44.2], [0.56, 1.45, 43.26], [2.17, 2.5, 42.38], [0.56, 0.16, 41.77], [-1.06, 8.37, 40.89], [0.55, 2.88, 39.99], [2.17, 0.59, 39.46], [0.56, 1.5, 38.56], [2.17, 2.38, 37.63], [0.55, 0.09, 37.16], [-1.06, 8.37, 36.23], [0.56, 2.9, 35.31], [2.18, 0.61, 34.83], [0.56, 1.5, 33.91], [2.17, 2.38, 32.98], [0.55, 0.09, 32.51], [-1.06, 8.37, 31.58], [0.54, 2.81, 30.79], [2.01, 0.42, 29.9], [0.44, 1.71, 29.17], [2.23, 2.73, 28.74], [1.06, 1.17, 27.27], [-1.14, 8.69, 27.65], [-0.62, 2.99, 25.71], [2.18, 5.47, 44.2], [0.56, 6.03, 43.26], [2.17, 7.08, 42.38], [0.56, 4.74, 41.77], [2.17, 3.79, 40.89], [0.55, 7.46, 39.99], [2.17, 5.17, 39.46], [0.56, 6.08, 38.56], [2.17, 6.96, 37.63], [0.55, 4.67, 37.16], [2.17, 3.79, 36.23], [0.56, 7.48, 35.31], [2.18, 5.19, 34.83], [0.56, 6.08, 33.91], [2.17, 6.96, 32.98], [0.55, 4.67, 32.51], [2.17, 3.79, 31.58], [0.52, 7.43, 30.75], [2.2, 5.13, 30.17], [0.64, 5.99, 29.24], [2.04, 7.07, 28.49], [0.62, 4.73, 27.53], [1.99, 3.08, 26.81], [-0.11, 8.46, 25.9], [8.66, 0.89, 44.2], [7.04, 1.45, 43.26], [8.65, 2.5, 42.38], [7.03, 0.16, 41.77], [5.41, 8.37, 40.89], [7.03, 2.88, 39.99], [8.65, 0.59, 39.46], [7.03, 1.5, 38.56], [8.65, 2.38, 37.63], [7.03, 0.09, 37.16], [5.41, 8.37, 36.23], [7.04, 2.9, 35.31], [8.66, 0.61, 34.83], [7.03, 1.5, 33.91], [8.65, 2.38, 32.98], [7.03, 0.09, 32.51], [5.41, 8.37, 31.58], [7.06, 2.85, 30.76], [8.69, 0.47, 30.0], [7.07, 1.45, 29.16], [8.56, 2.54, 28.43], [6.76, 0.65, 27.32], [4.56, 7.06, 25.93], [6.4, 3.3, 26.15], [-1.06, 5.47, 44.2], [7.04, 6.03, 43.26], [-1.07, 7.08, 42.38], [7.03, 4.74, 41.77], [8.65, 3.79, 40.89], [7.03, 7.46, 39.99], [-1.06, 5.17, 39.46], [7.03, 6.08, 38.56], [-1.07, 6.96, 37.63], [7.03, 4.67, 37.16], [8.65, 3.79, 36.23], [7.04, 7.48, 35.31], [-1.06, 5.19, 34.83], [7.03, 6.08, 33.91], [-1.07, 6.96, 32.98], [7.03, 4.67, 32.51], [8.65, 3.79, 31.58], [7.0, 7.42, 30.7], [-1.0, 5.09, 30.13], [7.09, 6.06, 29.35], [-0.96, 6.96, 28.53], [7.07, 5.0, 27.75], [8.6, 4.67, 26.52], [7.07, 7.76, 26.87]], "largest_force_eV_per_A": 0.147}, "notes_on_the_results": {"warnings": ["The joined cell has rearranged, moving an atom of O in Pr₂O₃ by 1.4 Å and an atom of Zn in ZnF₂ by 1.9 Å, and another search could end elsewhere.", "The crystals have begun to react or mix, and the values include that. These atoms have lost at least half of their shortest bonds to their own crystal, and are bonded to the other: 2 F of ZnF₂ (from Zn to Pr) and 1 Zn of ZnF₂ (from F to O)."]}, "run_times": ["structure search with the learned potential PET-MAD and D3 (244 atoms): 854 s on 16 vCPUs (AMD EPYC).", "r²SCAN+rVV10 potentials and edges of a bulk crystal in our DFT code, 2 runs (6 to 40 atoms): 5 to 12 s each on 16 vCPUs (AMD EPYC).", "HSE06 band edges of a bulk crystal in our DFT code (40 atoms): 119 s on 60 vCPUs (AMD EPYC).", "HSE06 band edges of a bulk crystal in our DFT code (6 atoms): 7 s on 16 vCPUs (AMD EPYC).", "r²SCAN+rVV10 relaxation of a slab in our DFT code, 7 runs (100 to 244 atoms): 99 to 3,866 s each on 16 vCPUs (AMD EPYC, Intel Xeon).", "r²SCAN+rVV10 single point of a slab in our DFT code, 5 runs (100 to 244 atoms): 35 to 366 s each on 16 vCPUs (AMD EPYC, Intel Xeon)."]}